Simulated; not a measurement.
{"series": "Wet etching by HF₂⁻, with 1 further water molecule: Si(SiH₃)–SiH₃, with OH or F on the centre", "what_changes": "the number of F groups on the centre", "about": "These values are gathered from the members' own records, and the series may have further members that aren't given here. A pair of members is compared in the methods that have both. The methods disagree on it if two put it in opposite orders, each by more than any stated margin, and it's otherwise too close to tell if one is within that margin. Signs are counted likewise. A percentage is null where the mean size is within the margin. Agreement between methods doesn't show that they're right.", "quantities": [{"quantity": "the free-energy barrier at 25 °C, in kJ/mol, as the largest rise from the separate reactants, their complex or an intermediate", "methods_and_checks": ["Each cluster is a free molecule, whose name gives the bond that breaks after a dash, or as atoms 1 and 2 of its SMILES, and one step's rate isn't a film's etch rate. The functionals' values are def2-TZVPD single points by PySCF 2.15.1, in SMD water unless another continuum is named, on B3LYP-D4's structures, which a learned potential proposed, and with B3LYP-D4's vibrations. Any CCSD(T) is Psi4 1.11's DLPNO, with MP2's correction to the basis limit and ωB97M-V's solvation. The separate reactants are the cluster alone, and the etchant with its waters, each at 1 mol/L but for water, which is pure. Every method's barrier is along the path whose top is the lowest found by ωB97M-V, though it may start from a minimum beside that path, and every method's highest free energy is on that same path, which needn't be the lowest by the other methods. These calculations missed their check against measurements. ωB97M-V's barriers are 13 kJ/mol (17%) off on average for molecules in water, and order 49 of 53 clearly different pairs rightly, but its differences are about as far off as the measured ones are large. Against films' etch rates it's 27 kJ/mol (30%) off for Si, Ge and their compounds, and 44 (54%) too low for metals' oxides. It orders only 24 of 35 clear pairs of films rightly, and wrongly makes nitride faster than silica in dilute HF, and Ge slower than Si in H₂O₂.", "The continuum alone hydrates a small ion too weakly, so with few waters the separate reactants lie too high, by tens of kJ/mol where there are none, and the levels above them are too low. The barrier can still be much higher, with so little water to carry a proton or hydrate the group that leaves."], "members": [{"member": "Si(SiH₃)(OH)₂–SiH₃", "note": "Associative. Its record lists a doubt.", "ωB97M-V": 51.7, "PBE0-D3(BJ)": 58.5, "r²SCAN-D4": 54.8, "LC-ωPBE-D3(BJ)": 77.1, "CCSD(T)": 57.2, "ωB97M-V in C-PCM": 47.8}, {"member": "Si(SiH₃)F₂–SiH₃", "note": "Associative.", "ωB97M-V": 54.0, "PBE0-D3(BJ)": 64.2, "r²SCAN-D4": 54.1, "LC-ωPBE-D3(BJ)": 77.7, "CCSD(T)": 58.4, "ωB97M-V in C-PCM": 54.2}], "agreement": {"margin": 4.0, "all methods": {"on_each_member's_sign": {"agree": 2, "disagree": 0}, "on_each_pair's_order": {"agree": 0, "disagree": 0, "too_close_to_tell": 1}}, "PBE0-D3(BJ) against ωB97M-V": {"on_each_member's_sign": {"agree": 2, "disagree": 0}, "on_each_pair's_order": {"agree": 0, "disagree": 0, "too_close_to_tell": 1}, "mean_difference": 8.5, "mean_absolute_difference_as_percent_of_the_mean_size": 16.1, "mean_absolute_difference_in_changes_between_members_as_percent_of_their_mean_size": null}, "r²SCAN-D4 against ωB97M-V": {"on_each_member's_sign": {"agree": 2, "disagree": 0}, "on_each_pair's_order": {"agree": 0, "disagree": 0, "too_close_to_tell": 1}, "mean_difference": 1.6, "mean_absolute_difference_as_percent_of_the_mean_size": 3.0, "mean_absolute_difference_in_changes_between_members_as_percent_of_their_mean_size": null}, "LC-ωPBE-D3(BJ) against ωB97M-V": {"on_each_member's_sign": {"agree": 2, "disagree": 0}, "on_each_pair's_order": {"agree": 0, "disagree": 0, "too_close_to_tell": 1}, "mean_difference": 24.5, "mean_absolute_difference_as_percent_of_the_mean_size": 46.5, "mean_absolute_difference_in_changes_between_members_as_percent_of_their_mean_size": null}, "CCSD(T) against ωB97M-V": {"on_each_member's_sign": {"agree": 2, "disagree": 0}, "on_each_pair's_order": {"agree": 0, "disagree": 0, "too_close_to_tell": 1}, "mean_difference": 4.95, "mean_absolute_difference_as_percent_of_the_mean_size": 9.4, "mean_absolute_difference_in_changes_between_members_as_percent_of_their_mean_size": null}, "ωB97M-V in C-PCM against ωB97M-V": {"on_each_member's_sign": {"agree": 2, "disagree": 0}, "on_each_pair's_order": {"agree": 0, "disagree": 0, "too_close_to_tell": 1}, "mean_difference": -1.85, "mean_absolute_difference_as_percent_of_the_mean_size": 3.9, "mean_absolute_difference_in_changes_between_members_as_percent_of_their_mean_size": null}}}, {"quantity": "the path's highest free energy above the separate reactants at 25 °C, in kJ/mol", "methods_and_checks": ["Each cluster is a free molecule, whose name gives the bond that breaks after a dash, or as atoms 1 and 2 of its SMILES, and one step's rate isn't a film's etch rate. The functionals' values are def2-TZVPD single points by PySCF 2.15.1, in SMD water unless another continuum is named, on B3LYP-D4's structures, which a learned potential proposed, and with B3LYP-D4's vibrations. Any CCSD(T) is Psi4 1.11's DLPNO, with MP2's correction to the basis limit and ωB97M-V's solvation. The separate reactants are the cluster alone, and the etchant with its waters, each at 1 mol/L but for water, which is pure. Every method's barrier is along the path whose top is the lowest found by ωB97M-V, though it may start from a minimum beside that path, and every method's highest free energy is on that same path, which needn't be the lowest by the other methods. These calculations missed their check against measurements. ωB97M-V's barriers are 13 kJ/mol (17%) off on average for molecules in water, and order 49 of 53 clearly different pairs rightly, but its differences are about as far off as the measured ones are large. Against films' etch rates it's 27 kJ/mol (30%) off for Si, Ge and their compounds, and 44 (54%) too low for metals' oxides. It orders only 24 of 35 clear pairs of films rightly, and wrongly makes nitride faster than silica in dilute HF, and Ge slower than Si in H₂O₂.", "The continuum alone hydrates a small ion too weakly, so with few waters the separate reactants lie too high, by tens of kJ/mol where there are none, and the levels above them are too low. The barrier can still be much higher, with so little water to carry a proton or hydrate the group that leaves."], "members": [{"member": "Si(SiH₃)(OH)₂–SiH₃", "ωB97M-V": 51.7, "PBE0-D3(BJ)": 58.5, "r²SCAN-D4": 53.1, "LC-ωPBE-D3(BJ)": 77.1, "CCSD(T)": 57.2, "ωB97M-V in C-PCM": 47.8}, {"member": "Si(SiH₃)F₂–SiH₃", "ωB97M-V": 49.5, "PBE0-D3(BJ)": 64.2, "r²SCAN-D4": 50.9, "LC-ωPBE-D3(BJ)": 77.7, "CCSD(T)": 58.4, "ωB97M-V in C-PCM": 49.6}], "agreement": {"margin": 4.0, "all methods": {"on_each_member's_sign": {"agree": 2, "disagree": 0}, "on_each_pair's_order": {"agree": 0, "disagree": 0, "too_close_to_tell": 1}}, "PBE0-D3(BJ) against ωB97M-V": {"on_each_member's_sign": {"agree": 2, "disagree": 0}, "on_each_pair's_order": {"agree": 0, "disagree": 0, "too_close_to_tell": 1}, "mean_difference": 10.8, "mean_absolute_difference_as_percent_of_the_mean_size": 21.2, "mean_absolute_difference_in_changes_between_members_as_percent_of_their_mean_size": null}, "r²SCAN-D4 against ωB97M-V": {"on_each_member's_sign": {"agree": 2, "disagree": 0}, "on_each_pair's_order": {"agree": 0, "disagree": 0, "too_close_to_tell": 1}, "mean_difference": 1.4, "mean_absolute_difference_as_percent_of_the_mean_size": 2.8, "mean_absolute_difference_in_changes_between_members_as_percent_of_their_mean_size": null}, "LC-ωPBE-D3(BJ) against ωB97M-V": {"on_each_member's_sign": {"agree": 2, "disagree": 0}, "on_each_pair's_order": {"agree": 0, "disagree": 0, "too_close_to_tell": 1}, "mean_difference": 26.8, "mean_absolute_difference_as_percent_of_the_mean_size": 53.0, "mean_absolute_difference_in_changes_between_members_as_percent_of_their_mean_size": null}, "CCSD(T) against ωB97M-V": {"on_each_member's_sign": {"agree": 2, "disagree": 0}, "on_each_pair's_order": {"agree": 0, "disagree": 0, "too_close_to_tell": 1}, "mean_difference": 7.2, "mean_absolute_difference_as_percent_of_the_mean_size": 14.2, "mean_absolute_difference_in_changes_between_members_as_percent_of_their_mean_size": null}, "ωB97M-V in C-PCM against ωB97M-V": {"on_each_member's_sign": {"agree": 2, "disagree": 0}, "on_each_pair's_order": {"agree": 0, "disagree": 0, "too_close_to_tell": 1}, "mean_difference": -1.9, "mean_absolute_difference_as_percent_of_the_mean_size": 4.0, "mean_absolute_difference_in_changes_between_members_as_percent_of_their_mean_size": null}}}]}